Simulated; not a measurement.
{"property": "how strain changes a point defect's energies", "host": "zircon-type HfSiO4", "formula": "HfSiO4", "defect": "Al on a site of Si paired with F on a site of O", "symbol": "Al_Si–F_O", "method": "Plane-wave PAW DFT, in a supercell of 180 sites with one k-point away from Γ, Gaussian smearing of 0.01 eV and no symmetry, at 0 K and without vibrations, dispersion or spin–orbit coupling. Each charge starts from its own lowest site, structure and spin, which a search of many sites, rebonded shapes and random moves had found in r²SCAN and HSE06, without strain and with an older build. HSE06 relaxed the atoms to 0.005 eV/Å without strain, and to 0.01 at each strain of the series. DD-r²SCAN, r²SCAN and HSEsol each moved the atoms again, without strain. Each method has its own lattice and elastic constants, and its cutoff's middle is 510 eV in HSE06, 570 eV in DD-r²SCAN, 570 eV in r²SCAN and 570 eV in HSEsol. DD-r²SCAN is a dielectric-dependent global hybrid on r²SCAN, whose 26.9% of exact exchange is the inverse of r²SCAN's optical permittivity. Each relaxed cell was searched for lower electronic states, with an open shell's net spin held. A strained one starts from the unstrained structure and magnetic order, so another form may come lower under strain. Dipoles come from the stress less the perfect supercell's, averaged over the defect's own symmetry. Charged formation energies have Kumagai and Oba's correction, with r²SCAN's static permittivity and its slope in the strain. Their dipoles take the band edge's own slope, in place of the program's estimated offset.", "known_error": "Against measurements, and as a share of their mean size, HSE06 missed the volumes of 12 dopants in Si, Ge, GaAs and diamond by 20% on average, the pressure shifts of 16 levels in Si, Ge, GaAs and InP by 19%, and the traceless dipoles of 6 defects in Si and diamond by 26%, with every clear sign right. Most of those levels' shifts are largely the band's own. No other host was checked, and so no oxide or nitride.", "definitions": "Strain and stress are positive in tension. The conventional cell's a lies along x and its b in the plane of x and y, and tensors are listed as xx, yy, zz, yz, xz and xy. The elastic dipole is minus the formation energy's slope in the strain, with the atoms' chemical potentials fixed. The relaxation volume is that energy's slope in the pressure, where 1 Å³ is 6.24 meV/GPa. It's the crystal's change of volume at a fixed number of sites. An atom's listed neighbours are only its nearest, and may leave out bonds that are over about a tenth longer. A charged defect's values depend on where its electrons go, and have the Fermi level tied to the valence band's top unless they name the conduction band. Where a strain splits either edge, dipoles and slopes take its mean, while the series takes the highest valence state and the lowest conduction one. Under biaxial strain the crystal is a film on the named plane with a free face, and under uniaxial stress a bar along the named direction with free sides, both by linear elasticity. Slopes are for the printed orientation under each equivalent plane or direction. The series takes at each sign the one that lowers the energy most, as if the defect could turn. Each charge is oriented and turned by itself, so the difference of two charges' printed slopes needn't be a level's. The values hold only for the printed form and its copies under the host's symmetry. Any form on an unlike site or along an unlike bond wasn't strained, though it can lie close in energy and have slopes of the other sign.", "notes": ["By the search it can also take the charge -2, at which it wasn't strained.", "All the methods share a supercell and k-point that needn't have the host's symmetry. Where an unpaired electron has nearly equal orbitals to choose from, that can pick one or turn the dipole.", "r²SCAN has no value for the charge +1, since its spin was shared out differently."], "host_crystal": {"space_group": "I4_1/amd", "a_b_c_Å": {"HSE06": [6.591, 6.591, 5.958], "DD-r²SCAN": [6.552, 6.552, 5.937], "r²SCAN": [6.581, 6.581, 5.971], "HSEsol": [6.547, 6.547, 5.927]}, "volume_per_atom_Å3": {"HSE06": 10.78, "DD-r²SCAN": 10.62, "r²SCAN": 10.78, "HSEsol": 10.58}, "bulk_modulus_GPa": {"HSE06": 231, "DD-r²SCAN": 248, "r²SCAN": 235, "HSEsol": 244}, "elastic_constants_in_HSE06_GPa": {"C11": 438, "C12": 66, "C13": 155, "C33": 507, "C44": 116, "C66": 53}, "band_gap_eV": {"HSE06": 7.24, "DD-r²SCAN": 8.67, "r²SCAN": 5.99, "HSEsol": 7.25}, "gap_under_pressure_meV_per_GPa": {"HSE06": 24.6, "DD-r²SCAN": 24.3, "r²SCAN": 24.8, "HSEsol": 22.5}, "dipole_to_add_per_unit_charge_for_the_conduction_band_in_HSE06_eV": [5.8, 5.8, 5.3, 0.0, 0.0, 0.0]}, "states": [{"charge": 1, "net_spin_μB": 1, "structure_in_HSE06": {"point_group_within_0.04_Å": "1", "in_words": "One Al has 3 O at 1.67 to 1.79 Å and 1 F at 1.73 Å, and lies 0.20 Å from a site of Si, which in the perfect crystal has 4 neighbours at a mean 1.62 Å. One F has 1 Al at 1.73 Å, 1 Hf at 2.20 Å and 1 Hf at 2.48 Å, and lies on a site of O, which in the perfect crystal has 3 neighbours at a mean 2.00 Å. The largest moments, in μB, are 0.77 on O.", "nearest_atoms_Å": ["Al -0.07 -0.70 -0.50", "F 0.07 0.70 0.51", "O 0.07 -1.82 0.73", "O -1.19 -0.57 -1.74", "O 1.34 -0.59 -1.60", "Hf 0.08 2.84 0.99", "Hf 0.09 -0.67 2.57"]}, "Bader_charges_and_volumes_in_HSE06": "Al +2.57 e and 3.4 Å³; F -0.87 e and 11.9 Å³; the perfect host's Hf +2.85 e and 9.4 Å³; the perfect host's O -1.54 e and 13.1 Å³; the perfect host's Si +3.30 e and 2.8 Å³", "elastic_dipole_eV": {"HSE06": [6.2, 5.8, 12.1, -2.5, 0.8, 0.0], "DD-r²SCAN": [7.2, 5.7, 12.3, -2.7, 1.3, 0.0], "HSEsol": [6.0, 5.8, 11.9, -2.5, 0.8, 0.0]}, "relaxation_volume_Å3": {"HSE06": 5.1, "DD-r²SCAN": 5.0, "HSEsol": 4.8}, "relaxation_volume_with_the_Fermi_level_at_the_conduction_band_Å3": {"HSE06": 9.0, "DD-r²SCAN": 8.9, "HSEsol": 8.4}, "slopes_of_the_formation_energy": {"meV_per_%_of_biaxial_strain": {"(0 0 1)": {"HSE06": -46, "DD-r²SCAN": -54, "HSEsol": -45}}, "meV_per_%_of_strain_under_uniaxial_stress": {"[1 0 0]": {"HSE06": -24, "DD-r²SCAN": -34, "HSEsol": -22}, "[0 1 0]": {"HSE06": -20, "DD-r²SCAN": -17, "HSEsol": -21}}}}, {"charge": 0, "net_spin_μB": 0, "structure_in_HSE06": {"point_group_within_0.1_Å": "m", "in_words": "One Al has 3 O at 1.70 Å and 1 F at 1.76 Å, and lies on a site of Si, which in the perfect crystal has 4 neighbours at a mean 1.62 Å. One F has 1 Al at 1.76 Å, 1 Hf at 2.19 Å and 1 Hf at 2.44 Å, and lies on a site of O, which in the perfect crystal has 3 neighbours at a mean 2.00 Å.", "nearest_atoms_Å": ["Al 0.00 -0.70 -0.54", "F 0.00 0.69 0.54", "O 0.00 -1.80 0.75", "O -1.26 -0.58 -1.67", "O 1.26 -0.58 -1.67", "Hf 0.00 2.83 1.01", "Hf 0.00 -0.66 2.57"]}, "Bader_charges_and_volumes_in_HSE06": "Al +2.57 e and 3.4 Å³; F -0.87 e and 11.9 Å³", "elastic_dipole_eV": {"HSE06": [2.2, 7.6, 11.0, -2.3, 0.0, 0.0], "DD-r²SCAN": [2.3, 7.7, 11.0, -2.4, 0.0, 0.0], "r²SCAN": [2.2, 7.4, 10.6, -2.3, 0.0, 0.0], "HSEsol": [2.3, 7.5, 10.9, -2.4, 0.0, 0.0]}, "relaxation_volume_Å3": {"HSE06": 4.3, "DD-r²SCAN": 4.1, "r²SCAN": 4.2, "HSEsol": 4.1}, "slopes_of_the_formation_energy": {"meV_per_%_of_biaxial_strain": {"(0 0 1)": {"HSE06": -31, "DD-r²SCAN": -32, "r²SCAN": -31, "HSEsol": -31}}, "meV_per_%_of_strain_under_uniaxial_stress": {"[1 0 0]": {"HSE06": 14, "DD-r²SCAN": 13, "r²SCAN": 13, "HSEsol": 13}, "[0 1 0]": {"HSE06": -43, "DD-r²SCAN": -43, "r²SCAN": -42, "HSEsol": -42}}}}], "levels": [{"transition": "(+1/0)", "above_the_valence_band_eV": {"HSE06": 0.21, "DD-r²SCAN": 0.98, "HSEsol": 0.15}, "growth_of_its_distance_from_the_valence_band_meV_per_GPa": {"HSE06": -5, "DD-r²SCAN": -6, "HSEsol": -4}, "growth_of_its_distance_from_the_conduction_band_meV_per_GPa": {"HSE06": 30, "DD-r²SCAN": 30, "HSEsol": 27}}], "agreement_of_the_methods": "Each of the defect's volumes and slopes has 3 to 4 methods. Of the 11 that aren't close to zero, they agree on every sign, and their range is a median 7% of the largest size. They agree on the order of the charges' volumes.", "series_in_HSE06": {"hydrostatic_pressure": {"volume_change_%": [-1.5, 0.0, 1.5], "pressure_GPa": [3.61, 0.0, -3.33], "band_gap_eV": [7.323, 7.238, 7.152], "charge_+1": {"change_in_formation_energy_meV": [111, 0, -108], "the_same_at_the_conduction_band_meV": [195, 0, -195], "mean_distance_from_Al_to_its_3_nearest_O_Å": [1.705, 1.713, 1.72], "mean_distance_from_F_to_its_1_nearest_Al_Å": [1.723, 1.729, 1.735]}, "charge_0": {"change_in_formation_energy_meV": [93, 0, -93], "mean_distance_from_Al_to_its_3_nearest_O_Å": [1.691, 1.699, 1.706], "mean_distance_from_F_to_its_1_nearest_Al_Å": [1.753, 1.761, 1.768]}, "(+1/0)_above_the_valence_band_eV": [0.194, 0.212, 0.227]}, "biaxial_strain_on_(0 0 1)": {"strain_%": [-2.0, -1.0, 0.0, 1.0, 2.0], "stress_GPa": [-9.11, -4.33, 0.0, 3.88, 7.31], "volume_change_per_unit_strain": 1.39, "band_gap_eV": [7.374, 7.32, 7.238, 7.15, 7.062], "rise_of_the_valence_top_beyond_its_mean_slope_meV": [-2, 1, 0, 5, 11], "charge_+1": {"change_in_formation_energy_meV": [99, 50, 0, -38, -68], "the_same_at_the_conduction_band_meV": [235, 131, 0, -126, -245], "mean_distance_from_Al_to_its_3_nearest_O_Å": [1.705, 1.709, 1.713, 1.716, 1.719], "mean_distance_from_F_to_its_1_nearest_Al_Å": [1.723, 1.726, 1.729, 1.731, 1.732]}, "charge_0": {"change_in_formation_energy_meV": [69, 32, 0, -28, -52], "mean_distance_from_Al_to_its_3_nearest_O_Å": [1.69, 1.695, 1.699, 1.702, 1.705], "mean_distance_from_F_to_its_1_nearest_Al_Å": [1.753, 1.757, 1.761, 1.763, 1.764]}, "(+1/0)_above_the_valence_band_eV": [0.181, 0.194, 0.212, 0.222, 0.228]}, "uniaxial_stress_along_[1 0 0]_unless_another_is_named": {"strain_%": [-1.0, 0.0, 1.0], "stress_GPa": [-4.05, 0.0, 3.74], "volume_change_per_unit_strain": 0.66, "band_gap_eV": [7.277, 7.238, 7.197], "charge_+1": {"direction": ["[0 1 0]", null, "[1 0 0]"], "change_in_formation_energy_meV": [20, 0, -22], "the_same_at_the_conduction_band_meV": [59, 0, -64], "mean_distance_from_Al_to_its_3_nearest_O_Å": [1.711, 1.713, 1.715], "mean_distance_from_F_to_its_1_nearest_Al_Å": [1.729, 1.729, 1.731]}, "charge_0": {"direction": ["[1 0 0]", null, "[0 1 0]"], "change_in_formation_energy_meV": [-14, 0, -42], "mean_distance_from_Al_to_its_3_nearest_O_Å": [1.697, 1.699, 1.7], "mean_distance_from_F_to_its_1_nearest_Al_Å": [1.758, 1.761, 1.761]}, "(+1/0)_above_the_valence_band_eV": [0.178, 0.212, 0.192]}}, "run_times": ["HSE06 relaxation and search for lower states of the perfect supercell, in the DFT code (180 atoms): 38 s on one H200.", "HSE06 relaxation and search for lower states, in the DFT code, 2 runs (180 atoms): 49 to 61 s each on one H100.", "HSE06 relaxations and searches for lower states under strain of the perfect supercell, in the DFT code, 4 runs (180 atoms): 69 to 143 s each on one H200.", "HSE06 relaxations and searches for lower states under strain, in the DFT code, 2 runs (180 atoms): 323 to 334 s each on one H100.", "DD-r²SCAN relaxation and search for lower states of the perfect supercell, in the DFT code (180 atoms): 55 s on one H200.", "DD-r²SCAN relaxation and search for lower states, in the DFT code, 2 runs (180 atoms): 63 to 79 s each on one H100.", "r²SCAN relaxation and search for lower states of the perfect supercell, in the DFT code (180 atoms): 201 s on 16 vCPUs (AMD EPYC).", "r²SCAN relaxation and search for lower states, in the DFT code, 2 runs (180 atoms): 261 to 517 s each on 16 vCPUs (Intel Xeon 6975P-C).", "HSEsol relaxation and search for lower states of the perfect supercell, in the DFT code (180 atoms): 69 s on one H100.", "HSEsol relaxation and search for lower states, in the DFT code, 2 runs (180 atoms): 61 to 66 s each on one H100."]}